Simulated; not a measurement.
{"film": "VAl3", "about": "The clean faces of a conductor for atomic layer deposition.", "method": "Plane-wave PAW DFT, with no Hubbard U or spin–orbit coupling. rev-vdW-DF2 made the structures, and the other functionals are single points on those. Each energy had a search for lower electronic states, and is extrapolated to no smearing. optB88-vdW is close kin to rev-vdW-DF2, so their agreement shows little, and RPBE has no dispersion, which leaves layered and molecular crystals strained or unbound. Each slab is at least 12 Å thick, with the same ending on both sides and its middle held, and was shaken and relaxed in the face's smallest cell, so no larger reconstruction was searched. optB88-vdW and RPBE have spin on a slab only where rev-vdW-DF2 found a moment. Only up to nine faces with the smallest cells were tried, and none whose two sides can't be alike. Surface energies are at the middle of the range of chemical potentials, whose limits are where the film lies beside its neighbours among the solids that were calculated, by each functional's static energies. The indices are those of a cell with sides of 3.755, 3.755 and 8.294 Å.", "lab_check": "These surface energies and work functions haven't been checked against measurements.", "crystal_in_rev-vdW-DF2": {"space_group": "I4/mmm (139)", "cell_of_the_indices": {"a_Å": 3.755, "b_Å": 3.755, "c_Å": 8.294, "alpha": 90.0, "beta": 90.0, "gamma": 90.0}}, "Al-poor_and_rich_neighbours": {"rev-vdW-DF2": ["V3Al", "V7Al45"], "r²SCAN+rVV10": ["V3Al", "Al"], "optB88-vdW": ["V3Al", "V7Al45"], "RPBE": ["V3Al", "Al"]}, "faces": [{"face": "(110), ending 2", "outer_planes_as_cut_with_their_depths_in_Å": "Al2 0.0; AlV 1.3; Al2 2.7; AlV 4.0", "cell_in_Å²": 22.0, "surface_energy_in_J/m²": {"rev-vdW-DF2": 1.49, "r²SCAN+rVV10": 1.68, "optB88-vdW": 1.37, "RPBE": 1.24}, "rev-vdW-DF2_at_the_Al-poor_and_rich_limits": [1.62, 1.36], "work_function_in_eV": {"rev-vdW-DF2": 4.06, "r²SCAN+rVV10": 4.01, "optB88-vdW": 4.07, "RPBE": 3.84}, "largest_move_in_rev-vdW-DF2_in_Å": 0.14}, {"face": "(112)", "outer_planes_as_cut_with_their_depths_in_Å": "Al3V 0.0; Al3V 2.2; Al3V 4.5; Al3V 6.7", "cell_in_Å²": 26.2, "surface_energy_in_J/m²": {"rev-vdW-DF2": 1.71, "r²SCAN+rVV10": 1.79, "optB88-vdW": 1.58, "RPBE": 1.38}, "work_function_in_eV": {"rev-vdW-DF2": 4.51, "r²SCAN+rVV10": 4.55, "optB88-vdW": 4.51, "RPBE": 4.28}, "largest_move_in_rev-vdW-DF2_in_Å": 0.21, "largest_moment_in_rev-vdW-DF2_in_μB": 0.92, "magnetic_in": ["rev-vdW-DF2", "r²SCAN+rVV10", "optB88-vdW", "RPBE"]}, {"face": "(103), ending 4", "outer_planes_as_cut_with_their_depths_in_Å": "Al 0.0; Al 0.6; Al 1.1; V 1.7", "cell_in_Å²": 26.3, "surface_energy_in_J/m²": {"rev-vdW-DF2": 1.74, "r²SCAN+rVV10": 1.96, "optB88-vdW": 1.61, "RPBE": 1.53}, "rev-vdW-DF2_at_the_Al-poor_and_rich_limits": [1.9, 1.58], "work_function_in_eV": {"rev-vdW-DF2": 3.96, "r²SCAN+rVV10": 3.91, "optB88-vdW": 3.97, "RPBE": 3.72}, "largest_move_in_rev-vdW-DF2_in_Å": 0.31, "magnetic_in": ["r²SCAN+rVV10"]}, {"face": "(101), ending 4", "outer_planes_as_cut_with_their_depths_in_Å": "Al 0.0; Al 0.9; Al 1.7; V 2.6", "cell_in_Å²": 17.1, "surface_energy_in_J/m²": {"rev-vdW-DF2": 1.78, "r²SCAN+rVV10": 2.02, "optB88-vdW": 1.66, "RPBE": 1.56}, "rev-vdW-DF2_at_the_Al-poor_and_rich_limits": [2.02, 1.53], "work_function_in_eV": {"rev-vdW-DF2": 4.73, "r²SCAN+rVV10": 4.7, "optB88-vdW": 4.74, "RPBE": 4.51}, "largest_move_in_rev-vdW-DF2_in_Å": 0.19, "magnetic_in": ["r²SCAN+rVV10"]}, {"face": "(211), ending 4", "outer_planes_as_cut_with_their_depths_in_Å": "Al 0.0; Al 0.4; Al 0.8; V 1.2", "cell_in_Å²": 35.5, "surface_energy_in_J/m²": {"rev-vdW-DF2": 1.79, "r²SCAN+rVV10": 2.01, "optB88-vdW": 1.67, "RPBE": 1.56}, "rev-vdW-DF2_at_the_Al-poor_and_rich_limits": [1.91, 1.68], "work_function_in_eV": {"rev-vdW-DF2": 4.37, "r²SCAN+rVV10": 4.29, "optB88-vdW": 4.38, "RPBE": 4.14}, "largest_move_in_rev-vdW-DF2_in_Å": 0.19, "magnetic_in": ["r²SCAN+rVV10"]}, {"face": "(213), ending 1", "outer_planes_as_cut_with_their_depths_in_Å": "Al 0.0; Al 0.4; V 0.7; Al 1.1", "cell_in_Å²": 40.7, "surface_energy_in_J/m²": {"rev-vdW-DF2": 1.8, "r²SCAN+rVV10": 1.93, "optB88-vdW": 1.67, "RPBE": 1.51}, "rev-vdW-DF2_at_the_Al-poor_and_rich_limits": [1.84, 1.77], "work_function_in_eV": {"rev-vdW-DF2": 4.29, "r²SCAN+rVV10": 4.18, "optB88-vdW": 4.3, "RPBE": 4.05}, "largest_move_in_rev-vdW-DF2_in_Å": 0.24, "largest_moment_in_rev-vdW-DF2_in_μB": 1.17, "magnetic_in": ["rev-vdW-DF2", "r²SCAN+rVV10", "optB88-vdW", "RPBE"]}, {"face": "(213), ending 4", "outer_planes_as_cut_with_their_depths_in_Å": "Al 0.0; Al 0.4; Al 0.7; V 1.1", "cell_in_Å²": 40.7, "surface_energy_in_J/m²": {"rev-vdW-DF2": 1.86, "r²SCAN+rVV10": 1.98, "optB88-vdW": 1.73, "RPBE": 1.57}, "rev-vdW-DF2_at_the_Al-poor_and_rich_limits": [1.96, 1.76], "work_function_in_eV": {"rev-vdW-DF2": 4.56, "r²SCAN+rVV10": 4.55, "optB88-vdW": 4.56, "RPBE": 4.34}, "largest_move_in_rev-vdW-DF2_in_Å": 0.2, "largest_moment_in_rev-vdW-DF2_in_μB": 1.29, "magnetic_in": ["rev-vdW-DF2", "r²SCAN+rVV10", "optB88-vdW", "RPBE"]}, {"face": "(001), ending 2", "outer_planes_as_cut_with_their_depths_in_Å": "Al2 0.0; AlV 2.1; Al2 4.1; AlV 6.2", "cell_in_Å²": 14.1, "surface_energy_in_J/m²": {"rev-vdW-DF2": 1.87, "r²SCAN+rVV10": 2.11, "optB88-vdW": 1.76, "RPBE": 1.68}, "rev-vdW-DF2_at_the_Al-poor_and_rich_limits": [2.07, 1.67], "work_function_in_eV": {"rev-vdW-DF2": 4.38, "r²SCAN+rVV10": 4.31, "optB88-vdW": 4.38, "RPBE": 4.15}, "largest_move_in_rev-vdW-DF2_in_Å": 0.02, "magnetic_in": ["r²SCAN+rVV10"]}, {"face": "(101), ending 1", "outer_planes_as_cut_with_their_depths_in_Å": "Al 0.0; Al 0.9; V 1.7; Al 2.6", "cell_in_Å²": 17.1, "surface_energy_in_J/m²": {"rev-vdW-DF2": 1.91, "r²SCAN+rVV10": 2.13, "optB88-vdW": 1.78, "RPBE": 1.68}, "rev-vdW-DF2_at_the_Al-poor_and_rich_limits": [1.99, 1.83], "work_function_in_eV": {"rev-vdW-DF2": 3.95, "r²SCAN+rVV10": 3.9, "optB88-vdW": 3.97, "RPBE": 3.72}, "largest_move_in_rev-vdW-DF2_in_Å": 0.1, "magnetic_in": ["r²SCAN+rVV10"]}, {"face": "(100)", "outer_planes_as_cut_with_their_depths_in_Å": "Al3V 0.0; Al3V 1.9; Al3V 3.8; Al3V 5.6", "cell_in_Å²": 31.1, "surface_energy_in_J/m²": {"rev-vdW-DF2": 2.04, "r²SCAN+rVV10": 2.2, "optB88-vdW": 1.92, "RPBE": 1.75}, "work_function_in_eV": {"rev-vdW-DF2": 4.6, "r²SCAN+rVV10": 4.56, "optB88-vdW": 4.61, "RPBE": 4.35}, "largest_move_in_rev-vdW-DF2_in_Å": 0.15, "largest_moment_in_rev-vdW-DF2_in_μB": 0.54, "magnetic_in": ["rev-vdW-DF2", "r²SCAN+rVV10", "optB88-vdW", "RPBE"]}, {"face": "(103), ending 1", "outer_planes_as_cut_with_their_depths_in_Å": "Al 0.0; Al 0.6; V 1.1; Al 1.7", "cell_in_Å²": 26.3, "surface_energy_in_J/m²": {"rev-vdW-DF2": 2.06, "r²SCAN+rVV10": 2.23, "optB88-vdW": 1.92, "RPBE": 1.8}, "rev-vdW-DF2_at_the_Al-poor_and_rich_limits": [2.12, 2.01], "work_function_in_eV": {"rev-vdW-DF2": 4.48, "r²SCAN+rVV10": 4.47, "optB88-vdW": 4.49, "RPBE": 4.26}, "largest_move_in_rev-vdW-DF2_in_Å": 0.26, "largest_moment_in_rev-vdW-DF2_in_μB": 0.9, "magnetic_in": ["rev-vdW-DF2", "r²SCAN+rVV10", "optB88-vdW", "RPBE"]}, {"face": "(213), ending 2", "outer_planes_as_cut_with_their_depths_in_Å": "Al 0.0; V 0.4; Al 0.7; Al 1.1", "cell_in_Å²": 40.7, "surface_energy_in_J/m²": {"rev-vdW-DF2": 2.06, "r²SCAN+rVV10": 2.14, "optB88-vdW": 1.92, "RPBE": 1.73}, "rev-vdW-DF2_at_the_Al-poor_and_rich_limits": [2.03, 2.09], "work_function_in_eV": {"rev-vdW-DF2": 4.39, "r²SCAN+rVV10": 4.37, "optB88-vdW": 4.4, "RPBE": 4.14}, "largest_move_in_rev-vdW-DF2_in_Å": 0.24, "largest_moment_in_rev-vdW-DF2_in_μB": 1.96, "magnetic_in": ["rev-vdW-DF2", "r²SCAN+rVV10", "optB88-vdW", "RPBE"]}, {"face": "(102)", "outer_planes_as_cut_with_their_depths_in_Å": "Al3V 0.0; Al3V 1.4; Al3V 2.8; Al3V 4.2", "cell_in_Å²": 42.0, "surface_energy_in_J/m²": {"rev-vdW-DF2": 2.15, "r²SCAN+rVV10": 2.23, "optB88-vdW": 2.01, "RPBE": 1.82}, "work_function_in_eV": {"rev-vdW-DF2": 4.26, "r²SCAN+rVV10": 4.13, "optB88-vdW": 4.27, "RPBE": 3.97}, "largest_move_in_rev-vdW-DF2_in_Å": 0.2, "largest_moment_in_rev-vdW-DF2_in_μB": 2.27, "magnetic_in": ["rev-vdW-DF2", "r²SCAN+rVV10", "optB88-vdW", "RPBE"]}, {"face": "(211), ending 1", "outer_planes_as_cut_with_their_depths_in_Å": "Al 0.0; Al 0.4; V 0.8; Al 1.2", "cell_in_Å²": 35.5, "surface_energy_in_J/m²": {"rev-vdW-DF2": 2.16, "r²SCAN+rVV10": 2.35, "optB88-vdW": 2.02, "RPBE": 1.9}, "rev-vdW-DF2_at_the_Al-poor_and_rich_limits": [2.2, 2.12], "work_function_in_eV": {"rev-vdW-DF2": 4.62, "r²SCAN+rVV10": 4.59, "optB88-vdW": 4.63, "RPBE": 4.38}, "largest_move_in_rev-vdW-DF2_in_Å": 0.17, "magnetic_in": ["r²SCAN+rVV10"]}, {"face": "(211), ending 2", "outer_planes_as_cut_with_their_depths_in_Å": "Al 0.0; V 0.4; Al 0.8; Al 1.2", "cell_in_Å²": 35.5, "surface_energy_in_J/m²": {"rev-vdW-DF2": 2.2, "r²SCAN+rVV10": 2.31, "optB88-vdW": 2.06, "RPBE": 1.88}, "rev-vdW-DF2_at_the_Al-poor_and_rich_limits": [2.16, 2.24], "work_function_in_eV": {"rev-vdW-DF2": 4.18, "r²SCAN+rVV10": 4.11, "optB88-vdW": 4.19, "RPBE": 3.89}, "largest_move_in_rev-vdW-DF2_in_Å": 0.19, "largest_moment_in_rev-vdW-DF2_in_μB": 1.3, "magnetic_in": ["rev-vdW-DF2", "r²SCAN+rVV10", "optB88-vdW", "RPBE"]}, {"face": "(213), ending 3", "outer_planes_as_cut_with_their_depths_in_Å": "V 0.0; Al 0.4; Al 0.7; Al 1.1", "cell_in_Å²": 40.7, "surface_energy_in_J/m²": {"rev-vdW-DF2": 2.36, "r²SCAN+rVV10": 2.35, "optB88-vdW": 2.21, "RPBE": 1.97}, "rev-vdW-DF2_at_the_Al-poor_and_rich_limits": [2.26, 2.46], "work_function_in_eV": {"rev-vdW-DF2": 4.22, "r²SCAN+rVV10": 4.16, "optB88-vdW": 4.22, "RPBE": 3.94}, "largest_move_in_rev-vdW-DF2_in_Å": 0.22, "largest_moment_in_rev-vdW-DF2_in_μB": 2.14, "magnetic_in": ["rev-vdW-DF2", "r²SCAN+rVV10", "optB88-vdW", "RPBE"]}, {"face": "(101), ending 2", "outer_planes_as_cut_with_their_depths_in_Å": "Al 0.0; V 0.9; Al 1.7; Al 2.6", "cell_in_Å²": 17.1, "surface_energy_in_J/m²": {"rev-vdW-DF2": 2.39, "r²SCAN+rVV10": 2.44, "optB88-vdW": 2.24, "RPBE": 2.06}, "rev-vdW-DF2_at_the_Al-poor_and_rich_limits": [2.31, 2.48], "work_function_in_eV": {"rev-vdW-DF2": 4.64, "r²SCAN+rVV10": 4.77, "optB88-vdW": 4.66, "RPBE": 4.44}, "largest_move_in_rev-vdW-DF2_in_Å": 0.13, "largest_moment_in_rev-vdW-DF2_in_μB": 1.58, "magnetic_in": ["rev-vdW-DF2", "r²SCAN+rVV10", "optB88-vdW", "RPBE"]}, {"face": "(001), ending 1", "outer_planes_as_cut_with_their_depths_in_Å": "AlV 0.0; Al2 2.1; AlV 4.1; Al2 6.2", "cell_in_Å²": 14.1, "surface_energy_in_J/m²": {"rev-vdW-DF2": 2.42, "r²SCAN+rVV10": 2.58, "optB88-vdW": 2.27, "RPBE": 2.06}, "rev-vdW-DF2_at_the_Al-poor_and_rich_limits": [2.22, 2.62], "work_function_in_eV": {"rev-vdW-DF2": 4.58, "r²SCAN+rVV10": 4.41, "optB88-vdW": 4.58, "RPBE": 4.3}, "largest_move_in_rev-vdW-DF2_in_Å": 0.27, "magnetic_in": ["r²SCAN+rVV10"]}, {"face": "(211), ending 3", "outer_planes_as_cut_with_their_depths_in_Å": "V 0.0; Al 0.4; Al 0.8; Al 1.2", "cell_in_Å²": 35.5, "surface_energy_in_J/m²": {"rev-vdW-DF2": 2.43, "r²SCAN+rVV10": 2.45, "optB88-vdW": 2.28, "RPBE": 2.05}, "rev-vdW-DF2_at_the_Al-poor_and_rich_limits": [2.31, 2.54], "work_function_in_eV": {"rev-vdW-DF2": 4.11, "r²SCAN+rVV10": 4.03, "optB88-vdW": 4.12, "RPBE": 3.81}, "largest_move_in_rev-vdW-DF2_in_Å": 0.24, "largest_moment_in_rev-vdW-DF2_in_μB": 2.3, "magnetic_in": ["rev-vdW-DF2", "r²SCAN+rVV10", "optB88-vdW", "RPBE"]}, {"face": "(103), ending 2", "outer_planes_as_cut_with_their_depths_in_Å": "Al 0.0; V 0.6; Al 1.1; Al 1.7", "cell_in_Å²": 26.3, "surface_energy_in_J/m²": {"rev-vdW-DF2": 2.47, "r²SCAN+rVV10": 2.53, "optB88-vdW": 2.31, "RPBE": 2.12}, "rev-vdW-DF2_at_the_Al-poor_and_rich_limits": [2.41, 2.52], "work_function_in_eV": {"rev-vdW-DF2": 4.52, "r²SCAN+rVV10": 4.37, "optB88-vdW": 4.53, "RPBE": 4.23}, "largest_move_in_rev-vdW-DF2_in_Å": 0.17, "largest_moment_in_rev-vdW-DF2_in_μB": 1.84, "magnetic_in": ["rev-vdW-DF2", "r²SCAN+rVV10", "optB88-vdW", "RPBE"]}, {"face": "(110), ending 1", "outer_planes_as_cut_with_their_depths_in_Å": "AlV 0.0; Al2 1.3; AlV 2.7; Al2 4.0", "cell_in_Å²": 22.0, "surface_energy_in_J/m²": {"rev-vdW-DF2": 2.54, "r²SCAN+rVV10": 2.59, "optB88-vdW": 2.39, "RPBE": 2.18}, "rev-vdW-DF2_at_the_Al-poor_and_rich_limits": [2.42, 2.67], "work_function_in_eV": {"rev-vdW-DF2": 4.56, "r²SCAN+rVV10": 4.45, "optB88-vdW": 4.57, "RPBE": 4.26}, "largest_move_in_rev-vdW-DF2_in_Å": 0.14, "largest_moment_in_rev-vdW-DF2_in_μB": 1.62, "magnetic_in": ["rev-vdW-DF2", "r²SCAN+rVV10", "optB88-vdW", "RPBE"]}, {"face": "(103), ending 3", "outer_planes_as_cut_with_their_depths_in_Å": "V 0.0; Al 0.6; Al 1.1; Al 1.7", "cell_in_Å²": 26.3, "surface_energy_in_J/m²": {"rev-vdW-DF2": 2.69, "r²SCAN+rVV10": 2.68, "optB88-vdW": 2.53, "RPBE": 2.29}, "rev-vdW-DF2_at_the_Al-poor_and_rich_limits": [2.53, 2.85], "work_function_in_eV": {"rev-vdW-DF2": 3.92, "r²SCAN+rVV10": 3.66, "optB88-vdW": 3.92, "RPBE": 3.57}, "largest_move_in_rev-vdW-DF2_in_Å": 0.16, "largest_moment_in_rev-vdW-DF2_in_μB": 2.42, "magnetic_in": ["rev-vdW-DF2", "r²SCAN+rVV10", "optB88-vdW", "RPBE"]}, {"face": "(101), ending 3", "outer_planes_as_cut_with_their_depths_in_Å": "V 0.0; Al 0.9; Al 1.7; Al 2.6", "cell_in_Å²": 17.1, "surface_energy_in_J/m²": {"rev-vdW-DF2": 2.98, "r²SCAN+rVV10": 2.91, "optB88-vdW": 2.81, "RPBE": 2.52}, "rev-vdW-DF2_at_the_Al-poor_and_rich_limits": [2.73, 3.22], "work_function_in_eV": {"rev-vdW-DF2": 3.88, "r²SCAN+rVV10": 3.74, "optB88-vdW": 3.89, "RPBE": 3.47}, "largest_move_in_rev-vdW-DF2_in_Å": 0.16, "largest_moment_in_rev-vdW-DF2_in_μB": 2.2, "magnetic_in": ["rev-vdW-DF2", "r²SCAN+rVV10", "optB88-vdW", "RPBE"]}], "lowest": {"rev-vdW-DF2": "(110), ending 2", "r²SCAN+rVV10": "(110), ending 2", "optB88-vdW": "(110), ending 2", "RPBE": "(110), ending 2"}, "lowest_slab_in_rev-vdW-DF2": {"cell": {"a_Å": 4.924, "b_Å": 5.311, "c_Å": 27.0, "alpha": 90.0, "beta": 90.0, "gamma": 122.633}, "fractional_positions": "Al 0.4985 0.4987 0.2236; Al 0.4985 0.9985 0.2236; Al 0.9987 0.9988 0.2661; V 0.9985 0.4986 0.2720; Al 0.4992 0.9992 0.3206; Al 0.4992 0.4991 0.3206; Al 0.9998 0.4996 0.3697; V 0.9993 0.9993 0.3701; Al 0.5000 0.5000 0.4189; Al 0.5000 0.0000 0.4189; Al 0.0000 0.0000 0.4681; V 0.0000 0.5000 0.4681; Al 0.5000 0.0000 0.5173; Al 0.5000 0.5000 0.5173; Al 0.0002 0.4998 0.5665; V 0.0001 0.9997 0.5661; Al 0.5001 0.4995 0.6156; Al 0.5002 0.9996 0.6156; Al 0.0002 0.9994 0.6700; V 0.0003 0.4993 0.6642; Al 0.5003 0.9995 0.7126; Al 0.5002 0.4995 0.7126"}, "run_times": ["rev-vdW-DF2 relaxation of a slab, 35 runs (14 to 40 atoms): 20 to 177 s each on 16 vCPUs (AMD EPYC, Intel Xeon).", "rev-vdW-DF2 single point, with a search for lower electronic states, 35 runs (14 to 40 atoms): 34 to 746 s each on 16 vCPUs (AMD EPYC, Intel Xeon).", "r²SCAN+rVV10 single point, with a search for lower electronic states, 23 runs (14 to 40 atoms): 108 to 1,267 s each on 16 vCPUs (AMD EPYC, Intel Xeon).", "optB88-vdW single point, with a search for lower electronic states, 23 runs (14 to 40 atoms): 8 to 365 s each on 16 vCPUs (AMD EPYC, Intel Xeon).", "RPBE single point, with a search for lower electronic states, 23 runs (14 to 40 atoms): 7 to 180 s each on 16 vCPUs (AMD EPYC, Intel Xeon)."]}